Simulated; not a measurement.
{"formula": "RaPbSi2O6", "space_group": "Cmcm", "property": "phonon spectrum", "method": {"name": "harmonic phonons by finite displacements in r²SCAN", "program": "The DFT code for the forces and phonopy 4.13 for the interpolation, with our own scripts for the force constants and sums", "known_error": "In our tests of r²SCAN on insulators without moments, the highest optical frequency at Γ, without any longitudinal shift, was typically 1.3% from the measured one (91 crystals) and the entropy at 298 K 1.2% (62), with nine in ten within about 6 and 4%, but one soft polar mode was 30% too low."}, "notes": ["The force constants are from frozen waves at 6 distinct wavevectors, on a superlattice that is at least 11 Å across.", "The LO–TO splitting is from Born charges and ε∞ found by perturbation theory with r²SCAN.", "The optical frequencies at Γ are without the shift of the longitudinal modes.", "The sums over the modes are given whether or not the crystal survives to each temperature, and leave out anharmonicity and thermal expansion.", "An instability between the calculated wavevectors could be missed, as could a weak one to a uniform strain.", "The Debye temperature is that of a Debye spectrum with the same mean frequency, and can lie far from the usual one, which rests on the sound waves.", "The dispersion's lines are in the reciprocal axes of the conventional cell, and run from Γ up to the wave that doubles the primitive cell. A point with * is interpolated, which is least sure for the lowest branches, and can make a real mode imaginary. At ζ = 0 the longitudinal modes have their shift for that direction.", "Wavevectors q are in the reciprocal axes of the conventional cell. After ≡ comes the shortest equivalent one.", "The vibrations are calculated without spin–orbit coupling, which can shift them with such heavy atoms.", "The remaining notes are on the crystal's structure and ground state.", "Nearly all the compounds of Ra from which the hull is built are copies of like elements' compounds, so a missing competing phase is likelier than usual.", "The gap in r²SCAN is typically 20 to 30% too narrow, by our tests.", "With spin–orbit coupling a gap in r²SCAN is usually too narrow, so it needn't be nearer the real one than the gap without."], "values": {"has_imaginary_modes": false, "highest_frequency_cm-1": 1162, "optical_frequencies_at_gamma_cm-1": [53, 56, 62, 67, 69, 76, 77, 87, 94, 95, 98, 102, 108, 133, 152, 159, 165, 173, 181, 189, 201, 201, 270, 314, 325, 326, 339, 350, 354, 372, 382, 384, 411, 415, 424, 429, 432, 461, 461, 475, 496, 574, 636, 640, 745, 876, 915, 940, 942, 944, 952, 956, 964, 1019, 1062, 1104, 1119], "highest_longitudinal_frequency_at_gamma_cm-1": 1162, "frequencies_at_zone_boundary_cm-1": {"q = (1, 0, 0) ≡ (0, 1, 0)": [29, 40, 42, 46, 60, 64, 72, 72, 81, 82, 84, 89, 94, 106, 108, 112, 146, 147, 159, 173, 180, 189, 191, 193, 201, 274, 310, 314, 318, 333, 355, 366, 369, 376, 383, 415, 416, 421, 429, 435, 458, 469, 477, 545, 582, 636, 645, 750, 877, 913, 939, 944, 944, 954, 955, 968, 1020, 1061, 1107, 1162], "q = (0, 0, 1/2)": [38, 38, 48, 48, 61, 61, 67, 67, 70, 70, 95, 95, 99, 99, 119, 119, 122, 122, 171, 171, 173, 173, 194, 194, 249, 249, 323, 323, 336, 336, 361, 361, 366, 366, 388, 388, 419, 419, 464, 464, 476, 476, 494, 494, 587, 587, 704, 704, 922, 922, 942, 942, 943, 943, 954, 954, 1067, 1067, 1120, 1120], "q = (1/2, 1/2, 0)": [39, 50, 59, 62, 63, 65, 69, 71, 79, 85, 88, 94, 98, 114, 120, 124, 143, 173, 174, 181, 198, 199, 200, 256, 263, 266, 304, 313, 324, 336, 345, 351, 359, 381, 383, 394, 418, 429, 434, 440, 475, 482, 489, 512, 568, 632, 638, 734, 862, 898, 910, 959, 960, 966, 1008, 1019, 1040, 1061, 1103, 1118], "q = (1/2, 1/2, 1/2)": [42, 42, 56, 56, 65, 65, 68, 68, 87, 87, 89, 89, 112, 112, 118, 118, 149, 149, 164, 164, 209, 209, 245, 245, 253, 253, 294, 294, 330, 330, 353, 353, 364, 364, 402, 402, 423, 423, 465, 465, 480, 480, 496, 496, 571, 571, 694, 694, 884, 884, 934, 934, 967, 967, 1011, 1011, 1049, 1049, 1111, 1111], "q = (1, 0, 1/2) ≡ (0, 1, 1/2)": [47, 47, 63, 63, 65, 65, 68, 68, 73, 73, 84, 84, 100, 100, 117, 117, 129, 129, 177, 177, 181, 181, 194, 194, 247, 247, 323, 323, 327, 327, 344, 344, 375, 375, 375, 375, 417, 417, 464, 464, 480, 480, 505, 505, 592, 592, 706, 706, 914, 914, 942, 942, 943, 943, 954, 954, 1056, 1056, 1134, 1134]}, "dispersion_cm-1": {"(ζ, 0, 0)": {"ζ = 0": [0, 0, 0, 53, 56, 62, 67, 69, 76, 77, 94, 95, 95, 98, 102, 108, 133, 152, 159, 165, 180, 181, 201, 201, 257, 270, 314, 325, 326, 339, 350, 354, 382, 384, 384, 411, 415, 424, 429, 432, 461, 461, 493, 496, 574, 636, 640, 745, 876, 915, 940, 942, 944, 956, 964, 1019, 1054, 1062, 1104, 1119], "ζ = 1/2*": [51, 52, 52, 58, 61, 65, 69, 75, 80, 82, 88, 94, 98, 113, 120, 126, 142, 174, 174, 180, 196, 199, 201, 257, 262, 266, 305, 313, 325, 334, 346, 351, 359, 376, 386, 394, 418, 429, 434, 442, 475, 477, 492, 512, 568, 632, 638, 734, 862, 898, 910, 959, 960, 966, 1008, 1019, 1042, 1061, 1103, 1117], "ζ = 1": [29, 40, 42, 46, 60, 64, 72, 72, 81, 82, 84, 89, 94, 106, 108, 112, 146, 147, 159, 173, 180, 189, 191, 193, 201, 274, 310, 314, 318, 333, 355, 366, 369, 376, 383, 415, 416, 421, 429, 435, 458, 469, 477, 545, 582, 636, 645, 750, 877, 913, 939, 944, 944, 954, 955, 968, 1020, 1061, 1107, 1162]}, "(0, ζ, 0)": {"ζ = 0": [0, 0, 0, 53, 56, 62, 67, 69, 76, 77, 87, 94, 95, 98, 102, 117, 133, 152, 159, 165, 173, 189, 201, 201, 207, 270, 314, 325, 326, 339, 350, 354, 372, 382, 384, 414, 415, 424, 429, 432, 461, 461, 475, 551, 574, 636, 649, 745, 876, 915, 940, 944, 950, 952, 956, 964, 1019, 1062, 1104, 1162], "ζ = 1/2*": [18, 25, 45, 47, 56, 58, 65, 71, 76, 85, 88, 91, 93, 102, 106, 115, 137, 151, 159, 169, 177, 189, 197, 199, 201, 272, 314, 318, 322, 339, 345, 363, 375, 378, 382, 415, 415, 422, 429, 433, 460, 465, 476, 547, 578, 636, 647, 748, 877, 914, 940, 944, 947, 953, 956, 966, 1020, 1062, 1106, 1162], "ζ = 1": [29, 40, 42, 46, 60, 64, 72, 72, 81, 82, 84, 89, 94, 106, 108, 112, 146, 147, 159, 173, 180, 189, 191, 193, 201, 274, 310, 314, 318, 333, 355, 366, 369, 376, 383, 415, 416, 421, 429, 435, 458, 469, 477, 545, 582, 636, 645, 750, 877, 913, 939, 944, 944, 954, 955, 968, 1020, 1061, 1107, 1162]}, "(0, 0, ζ)": {"ζ = 0": [0, 0, 0, 53, 56, 62, 67, 69, 76, 77, 87, 95, 98, 100, 102, 108, 133, 152, 159, 173, 181, 189, 201, 201, 209, 274, 314, 325, 326, 339, 350, 354, 372, 382, 384, 411, 415, 424, 429, 450, 461, 475, 496, 517, 574, 636, 640, 745, 908, 915, 940, 942, 944, 952, 956, 964, 1060, 1062, 1119, 1123], "ζ = 1/4*": [21, 27, 54, 55, 59, 60, 61, 66, 75, 79, 86, 92, 99, 101, 111, 114, 122, 127, 172, 172, 173, 190, 199, 200, 219, 261, 324, 328, 331, 340, 345, 360, 367, 369, 393, 398, 406, 428, 459, 459, 460, 471, 491, 513, 575, 612, 669, 733, 913, 921, 939, 941, 943, 953, 956, 957, 1063, 1065, 1118, 1122], "ζ = 1/2": [38, 38, 48, 48, 61, 61, 67, 67, 70, 70, 95, 95, 99, 99, 119, 119, 122, 122, 171, 171, 173, 173, 194, 194, 249, 249, 323, 323, 336, 336, 361, 361, 366, 366, 388, 388, 419, 419, 464, 464, 476, 476, 494, 494, 587, 587, 704, 704, 922, 922, 942, 942, 943, 943, 954, 954, 1067, 1067, 1120, 1120]}}, "density_of_states": {"bin_width_cm-1": 100, "percent_of_modes": [21, 15, 7, 16, 12, 4, 3, 2, 2, 10, 5, 3]}, "mean_frequency_cm-1": 414, "mean_frequency_by_element_cm-1": {"Ra": 76, "Pb": 91, "Si": 592, "O": 465}, "debye_temperature_of_the_mean_frequency_K": 795, "widest_gap_cm-1": 112, "branch_groups": [{"branches": 26, "range_cm-1": [0, 274], "kinetic_energy_percent": {"O": 45, "Ra": 23, "Pb": 23}}, {"branches": 18, "range_cm-1": [294, 551], "kinetic_energy_percent": {"O": 82, "Si": 17}}, {"branches": 4, "range_cm-1": [563, 750], "kinetic_energy_percent": {"Si": 65, "O": 35}}, {"branches": 10, "range_cm-1": [862, 1067], "kinetic_energy_percent": {"O": 65, "Si": 35}}, {"branches": 2, "range_cm-1": [1103, 1162], "kinetic_energy_percent": {"O": 83, "Si": 17}}], "zero_point_energy_meV_per_atom": 77.1, "vibrational_free_energy_meV_per_atom": {"50 K": 77, "100 K": 74, "200 K": 61, "298 K": 41, "600 K": -53, "1000 K": -231}, "vibrational_entropy_J_per_K_mol_atoms": {"50 K": 3.1, "100 K": 7.9, "200 K": 16.1, "298 K": 22.5, "600 K": 36.6, "1000 K": 48.4}, "isochoric_heat_capacity_J_per_K_mol_atoms": {"50 K": 5.1, "100 K": 9.1, "200 K": 14.5, "298 K": 17.7, "600 K": 22.2, "1000 K": 23.8}, "isochoric_specific_heat_at_298_K_J_per_g_K": 0.303, "mean_on_site_force_constant_N_per_m": {"Ra": 92, "Pb": 146, "Si": 742, "O": 301}, "rms_displacement_along_one_axis_at_298_K_Å": {"Ra": 0.09, "Pb": 0.09, "Si": 0.079, "O": 0.12}, "rms_displacement_along_one_axis_at_0_K_Å": {"Ra": 0.033, "Pb": 0.034, "Si": 0.042, "O": 0.064}, "rms_displacement_by_axis_at_298_K_Å": {"Ra": {"a": 0.093, "b": 0.091, "c": 0.085}, "Pb": {"a": 0.088, "b": 0.088, "c": 0.094}, "Si": {"a": 0.082, "b": 0.081, "c": 0.074}, "O": {"a": 0.121, "b": 0.121, "c": 0.119}}}, "structure": {"cell": {"a": 5.562, "b": 15.816, "c": 7.363}, "sites": [["Ra", "4c", 0, 0.2813, 0.25], ["Pb", "4c", 0, 0.5735, 0.25], ["Si", "8f", 0, 0.102, 0.5301], ["O", "4a", 0, 0, 0], ["O", "4c", 0, 0.8791, 0.25], ["O", "16h", 0.241, 0.1443, 0.05]], "relaxed_in": "r²SCAN", "starting_structure": "a guess, made by putting other elements into another crystal's structure, with its cell estimated from like compounds, by learned potentials and a fit to DFT's volumes"}, "ground_state": {"method": "r²SCAN", "program": "dft", "energy_above_hull_meV_per_atom": 0, "magnetic_order": "none"}, "notes_on_the_results": {"notes": ["The zone's boundary is listed only where a wave doubles the cell. The softest mode there has 42% of its kinetic energy on Pb, 42% on Ra and 11% on O, and moves the atoms mostly along a."]}, "run_times": {"this_property": ["r²SCAN single point (20 atoms, 48 k-points): 45 s on 4 vCPUs (Intel Xeon).", "r²SCAN single point, 82 runs: from 20 s (20 atoms, 48 k-points) to 2.9 min (40 atoms, 24 k-points) on 16 vCPUs, summing to 76 min.", "r²SCAN DFPT permittivity and Born charges with their ground state (20 atoms, 36 k-points, 128-point k-mesh for the field's response in a reduced basis): 4.5 min on 16 vCPUs (Intel Xeon).", "phonopy, phonon spectrum and thermal properties from given force constants (20 atoms): 5 s on 4 vCPUs (AMD EPYC).", "phonopy, phonon density of states from given force constants (20 atoms): 3 s on 4 vCPUs (AMD EPYC).", "phonopy, phonon dispersion from given force constants (20 atoms): 2 s on 4 vCPUs (AMD EPYC).", "Together these used 22 vCPU-hours."]}}